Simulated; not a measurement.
{"formula": "Ca3Au9Si2", "space_group": "Pnnm", "property": "plasma frequency and Fermi velocity", "method": {"name": "r²SCAN", "program": "The DFT code and BoltzTraP2 26.3.1", "known_error": "In our tests on 28 metals, its plasma frequencies missed the measured ones by 13% in the median and were mostly too high, most of all in the magnets Fe and FeSn, at 1.7 and 2.6 times the measured."}, "notes": ["BoltzTraP2 interpolated the bands from 1197 irreducible k-points. The sums over the Fermi surface are at 300 K, without spin–orbit coupling. The plasma frequency is Drude's, unscreened. All electrons are taken to have one mean free path λ, which isn't calculated. Correlations that make electrons heavier are left out."], "structure": {"cell": {"a": 9.3, "b": 13.426, "c": 4.461}, "sites": [["Ca", "2a", 0, 0, 0], ["Ca", "4g", 0.0082, 0.3145, 0], ["Au", "2d", 0, 0.5, 0.5], ["Au", "4g", 0.2196, 0.5044, 0], ["Au", "4g", 0.2582, 0.139, 0], ["Au", "4g", 0.2774, 0.8603, 0], ["Au", "4g", 0.4087, 0.3408, 0], ["Si", "4g", 0.3365, 0.6816, 0]], "relaxed_in": "r²SCAN", "starting_structure": "a guess, made by putting other elements into another crystal's structure, and relaxing or resizing it with learned potentials"}, "values": {"plasma_frequency_eV": 3.6, "rms_fermi_velocity_1e5_m_per_s": 5.43, "resistivity_times_mean_free_path_1e-16_ohm_m2": 22.1, "lowest_plasma_frequency_eV": 3.17, "highest_plasma_frequency_eV": 4.13, "resistivity_times_mean_free_path_along_best_axis_1e-16_ohm_m2": 17.3, "resistivity_times_mean_free_path_along_worst_axis_1e-16_ohm_m2": 28.2}, "ground_state": {"method": "r²SCAN", "program": "dft", "energy_above_hull_meV_per_atom": 0, "magnetic_order": "none"}, "notes_on_the_results": {"notes": ["The plasma frequency is 4.13 eV along c, 3.44 along a and 3.17 along b, with a root mean square of 3.60. On their own k-mesh, these sums have 0.33 states per eV and atom at the Fermi level.", "The resistivity times λ is 17.3 × 10⁻¹⁶ Ω m² along c, 23.4 along a and 28.2 along b, with a harmonic mean of 22.1."]}, "run_times": {"this_property": ["r²SCAN single point with band energies, 12 runs (28 atoms, 84 k-points): from 34 s (bands at 36 k-points) to 3.9 min (bands at 320 k-points) on 16 vCPUs (Intel Xeon), summing to 27 min.", "BoltzTraP2, band interpolation and Boltzmann transport, 5 runs (28 atoms): from 3 s (13 bands, 36 irreducible k-points) to 12 s (14 bands, 1,197 irreducible k-points) on 4 vCPUs (AMD EPYC), summing to 27 s.", "Together these used 7.3 vCPU-hours."]}}